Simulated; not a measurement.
{"property": "nucleation of a metal on a surface: a small cluster, flat against heaped", "metal": "Ag", "atoms": 3, "substrate": "Mo(110)", "series": ["Ag clusters on Mo(110), by the number of atoms", "Clusters of 3 atoms on Mo(110), by the metal", "Clusters of 3 Ag atoms, by the substrate"], "slab": "The slab was cut from the bulk crystal, and its lowest 48 atoms are held. Its cell has 96 atoms.", "method": "Plane-wave PAW DFT, with a dipole correction, a 3×3 k-mesh and 0.15 eV of Gaussian smearing, from which the energies are extrapolated to none. r²SCAN+rVV10 (cutoff 450 eV) chose the structures. RPBE (420 eV) and PBEsol (420 eV) relaxed those again wherever they give a value, with no wider search. Each of these has its own lattice constant. In the DFT code each final energy had a search for lower electronic states with collinear spins, which doesn't try every magnetic order. There is no spin–orbit, zero-point or thermal term, and no vibrations were calculated. The free atom is in each method's lowest state, which needn't be the real atom's.", "search": "The learned potentials PET-MAD-S v1.6.0 and PET-OMat-S v1.0.0 (with D3) relaxed 200 random, grown and altered starts, and any that split or came within 4.3 Å of its periodic image was dropped. r²SCAN+rVV10 at 450 eV on a 2×2 k-mesh shifted off Γ began to relax 12 of their low structures, and went on with 7, of which 3 had the full settings. A potential also chose some of the relaxations' steps, but every structure here ends on DFT's own forces (at most 0.06 eV/Å, or 0.08 in the other relaxed methods).", "definitions": "A cluster is heaped if an atom sits on top of others, or stands over 1.2 Å above one and clearly further from the slab, so an upright one counts. Any other is called flat, and can be tilted, puckered or even three-dimensional. Either may be a saddle. One under which a bond of the slab has parted counts apart, as reacted. Reactions, alloying and defects weren't searched for. But for their difference, the energies are of the lower of flat and heaped, and a positive binding is a gain.", "known_errors": "This method missed our own marks against measurements. In r²SCAN+rVV10, dimers' binding on metals had a median error of 47% (0.09 eV; always guessing the measured median gives 34%), too strong in 6 of 14, with the right sign in 10 of 11 changes over 0.1 eV. Lone atoms' binding, nearly all on metals, had a median error of 26% (0.53 eV; always guessing the measured median gives 15%), too strong in 21 of 26, with the right sign in 48 of 62 changes over 0.1 eV. Whether the flat cluster of six is the lower gave the observed wetting in 50 of 59 pairs, and wrongly said 'wets' in 9 and 'does not wet' in 0, while guessing that metals alone are wetted gets 50. No nitride, silica or passivated face was among these. A search of twice the effort from another seed, on 25 random pairs of this sort, ended over 0.1 eV lower for 8 of 129 structures and as much higher for 1 (by at most 1.2 eV, or 11% of that one's binding against free atoms). It found 6 forms that the first hadn't, and missed 3. With a denser mesh (and a metal one layer thicker) or a wider sheet, the binding per atom of 12 clusters of four against free atoms moved by at most 0.09 eV (2%). Heaped less flat moved by at most 0.11 eV (10% of its mean size), but for one case whose new search missed the lowest heap, by 2.0 eV.", "energies_eV": {"binding per atom, against lone adatoms": {"r²SCAN+rVV10": 0.11, "RPBE": 0.03, "PBEsol": 0.12}, "binding of the last atom, against a lone adatom": {"r²SCAN+rVV10": 0.21, "RPBE": 0.04, "PBEsol": 0.24}, "energy per atom over the bulk metal": {"r²SCAN+rVV10": -0.01, "RPBE": -0.27, "PBEsol": -0.08}, "binding per atom, against free atoms": {"r²SCAN+rVV10": 3.18, "RPBE": 2.28, "PBEsol": 3.16}}, "agreement_on_the_sign": {"binding per atom, against lone adatoms": "too close to tell, as a value is within 0.04 eV of zero"}, "forms_not_found": {"heaped": "Of the heaped structures that r²SCAN+rVV10 followed, 3 became flat."}, "structures_in_r²SCAN+rVV10": {"surface_cell_ang": [[10.89, -7.7], [7.26, 10.27]], "flat": {"shape": "planar", "raised_atoms": 0, "distances_between_neighbours_ang": [2.87, 2.87, 3.0], "each_atom's_nearest_in_the_slab_ang": ["Mo 2.79, Mo 2.79, Mo 2.91", "Mo 2.72, Mo 2.81, Mo 3.04", "Mo 2.72, Mo 2.81, Mo 3.04"], "heights_over_the_clean_slab's_highest_atom_but_H_ang": [2.27, 2.23, 2.23], "largest_move_of_a_slab_atom_but_H_ang": 0.05, "bader_charge_e": -0.67, "atoms'_Hirshfeld_moments_muB": [0.0, 0.0, 0.0], "moment_of_the_cell_muB": 0.0, "work_function_eV": 4.38, "binding_within_the_cluster_lifted_off_and_frozen_eV": 2.58, "binding_of_that_frozen_cluster_to_the_slab_eV": 6.96, "distance_to_its_periodic_image_ang": 9.6, "atoms_from_its_middle_ang": ["Ag -1.33 0.94 0.03", "Ag 1.53 0.75 -0.01", "Ag -0.20 -1.70 -0.01"], "nearest_slab_atoms_ang": ["Mo 0.82 -0.58 -2.27", "Mo -1.96 -0.58 -2.22", "Mo -0.11 2.05 -2.22", "Mo -1.04 -3.16 -2.26", "Mo 2.64 2.04 -2.26", "Mo -2.85 2.01 -2.21", "Mo 3.51 -0.55 -2.20", "Mo 1.69 -3.13 -2.20"]}}, "lone_adatom": {"binding_against_the_free_atom_eV": {"r²SCAN+rVV10": 3.07, "RPBE": 2.25, "PBEsol": 3.04}, "in_r²SCAN+rVV10": {"each_atom's_nearest_in_the_slab_ang": ["Mo 2.73, Mo 2.73, Mo 3.09, Mo 3.10"], "heights_over_the_clean_slab's_highest_atom_but_H_ang": [2.19], "largest_move_of_a_slab_atom_but_H_ang": 0.04, "bader_charge_e": -0.24, "atoms'_Hirshfeld_moments_muB": [0.0], "moment_of_the_cell_muB": 0.0, "work_function_eV": 4.55}}, "free_atom's_unpaired_electrons": {"r²SCAN+rVV10": 1.0, "RPBE": 1.0, "PBEsol": 1.0}, "bulk_metal_cohesive_energy_eV": {"r²SCAN+rVV10": 3.17, "RPBE": 2.02, "PBEsol": 3.09}, "clean_slab_in_r²SCAN+rVV10": {"work_function_eV": 4.75}, "other_runs": "Those of the lone adatom, the clean slab and the other references are in this pair's record of two atoms, and each smaller cluster's in its own.", "run_times": ["search for a cluster's structures on the learned potential PET-MAD-S v1.6.0 (99 atoms): 369 s on 8 vCPUs (AMD EPYC).", "search for a cluster's structures on the learned potential PET-OMat-S v1.0.0 (99 atoms): 336 s on 8 vCPUs (AMD EPYC).", "r²SCAN+rVV10 points of a first look at a cluster (first steps chosen on PET-MAD-S v1.6.0, corrected to them), in the DFT code, 3 runs (99 atoms): 320 to 369 s each on 8 vCPUs (AMD EPYC 9755).", "r²SCAN+rVV10 points of a first look at a cluster (first steps chosen on PET-OMat-S v1.0.0, corrected to them), in the DFT code, 9 runs (99 atoms): 149 to 395 s each on 8 vCPUs (AMD EPYC, AMD EPYC 9755).", "r²SCAN+rVV10 points that relax a cluster (first steps chosen on PET-OMat-S v1.0.0, corrected to them), in the DFT code, 3 runs (99 atoms): 249 to 1,172 s each on 8 vCPUs (AMD EPYC, AMD EPYC 9755).", "r²SCAN+rVV10 points that relax a cluster (first steps chosen on PET-MAD-S v1.6.0, corrected to them), in the DFT code (99 atoms): 230 s on 8 vCPUs (AMD EPYC 9755).", "r²SCAN+rVV10 points that relax a cluster, with the search for lower states (first steps chosen on PET-OMat-S v1.0.0, corrected to them), in the DFT code, 3 runs (99 atoms): 868 to 1,171 s each on 32 vCPUs (AMD EPYC, AMD EPYC 9755).", "RPBE points that relax a cluster, with the search for lower states (first steps chosen on PET-OMat-S v1.0.0, corrected to them), in the DFT code (99 atoms): 455 s on 32 vCPUs (AMD EPYC 9755).", "PBEsol points that relax a cluster, with the search for lower states (first steps chosen on PET-OMat-S v1.0.0, corrected to them), in the DFT code (99 atoms): 456 s on 32 vCPUs (AMD EPYC 9755).", "r²SCAN+rVV10 single points of a cluster lifted off its slab, with the search for lower states, in the DFT code (3 atoms): 48 s on 8 vCPUs (AMD EPYC 9755)."]}